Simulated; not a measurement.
{"series": "Adsorption of SiH2Cl2 on bare oxides, beyond DFT", "what_changes": "the oxide", "about": "These values are gathered from the members' own records, and the series may have further members that aren't given here. A pair of members is compared in the methods that have both. The methods disagree on it if two put it in opposite orders, each by more than any stated margin, and it's otherwise too close to tell if one is within that margin. Signs are counted likewise. A percentage is null where the mean size is within the margin. Agreement between methods doesn't show that they're right.", "quantities": [{"quantity": "adsorption energy, in eV", "methods_and_checks": ["Plane-wave PAW DFT, with one adsorbate in a periodic slab's cell. A learned potential proposed the poses, r²SCAN+rVV10 relaxed the best, and the other functionals took its lowest structure, which they relaxed again on metals and left as it was elsewhere, so another form may be lower in them. Each value is for the lowest structure found in which the adsorbate stays whole, counted from the clean slab and the free adsorbate, and is negative for binding. A member that reacted in every start, or in effect in its lowest structure, is missing. Reactions weren't searched for and no barrier was calculated, so a member with no remark on a lower product may be only metastable too. Members can also differ in their cell, as each one's coverage shows, and unlike surfaces in their slab's thickness and in how fully they're ended. The methods beyond DFT are single points on r²SCAN+rVV10's structures. The RPA takes the whole slab and PBEsol's orbitals, and rSE adds renormalised single excitations. A CCSD(T)-corrected value is RPA+rSE's on the slab, or failing that r²SCAN+rVV10's, plus CCSD(T)'s difference from it on a capped cluster."], "members": [{"member": "bare α-Al₂O₃(0001)", "note": "0.7 per nm²; Si bonded to the surface's O at 1.70 Å; the search also met a lower product of a reaction, at -3.14 eV in r²SCAN+rVV10; in r²SCAN+rVV10 its class is unchecked against measurements; in RPA+rSE its class is unchecked against measurements", "RPA+rSE": -0.99, "RPA": -0.78, "r²SCAN+rVV10": -1.19, "rev-vdW-DF2": -1.02, "RPBE-D3": -1.08, "HSE06-D3": -1.3, "ωB97M-V": -1.09}, {"member": "bare anatase TiO₂(101)", "note": "0.9 per nm²; Cl bonded to the surface's Ti at 2.95 Å; the search also met a lower product of a reaction, at -1.56 eV in r²SCAN+rVV10; in r²SCAN+rVV10 its class is unchecked against measurements; in RPA+rSE its class is unchecked against measurements", "RPA+rSE": -0.82, "RPA": -0.59, "r²SCAN+rVV10": -0.74, "rev-vdW-DF2": -0.59, "RPBE-D3": -0.56, "HSE06-D3": -0.85, "ωB97M-V": -0.79}, {"member": "bare monoclinic ZrO₂(-111)", "note": "0.8 per nm²; Si bonded to the surface's O at 1.64 Å; the search also met a lower product of a reaction, at -2.72 eV in r²SCAN+rVV10; in r²SCAN+rVV10 its class is unchecked against measurements; in RPA+rSE its class is unchecked against measurements", "RPA+rSE": -1.41, "RPA": -1.23, "r²SCAN+rVV10": -1.53, "rev-vdW-DF2": -1.21, "RPBE-D3": -1.02, "HSE06-D3": -1.76, "ωB97M-V": -1.6}], "agreement": {"margin": 0.05, "all methods": {"on_each_member's_sign": {"agree": 3, "disagree": 0}, "on_each_pair's_order": {"agree": 2, "disagree": 1}}, "RPA against RPA+rSE": {"on_each_member's_sign": {"agree": 3, "disagree": 0}, "on_each_pair's_order": {"agree": 3, "disagree": 0}, "mean_difference": 0.207, "mean_absolute_difference_as_percent_of_the_mean_size": 19.3, "mean_absolute_difference_in_changes_between_members_as_percent_of_their_mean_size": 8.5}, "r²SCAN+rVV10 against RPA+rSE": {"on_each_member's_sign": {"agree": 3, "disagree": 0}, "on_each_pair's_order": {"agree": 3, "disagree": 0}, "mean_difference": -0.08, "mean_absolute_difference_as_percent_of_the_mean_size": 12.4, "mean_absolute_difference_in_changes_between_members_as_percent_of_their_mean_size": 47.5}, "rev-vdW-DF2 against RPA+rSE": {"on_each_member's_sign": {"agree": 3, "disagree": 0}, "on_each_pair's_order": {"agree": 3, "disagree": 0}, "mean_difference": 0.133, "mean_absolute_difference_as_percent_of_the_mean_size": 14.3, "mean_absolute_difference_in_changes_between_members_as_percent_of_their_mean_size": 44.1}, "RPBE-D3 against RPA+rSE": {"on_each_member's_sign": {"agree": 3, "disagree": 0}, "on_each_pair's_order": {"agree": 2, "disagree": 1}, "mean_difference": 0.187, "mean_absolute_difference_as_percent_of_the_mean_size": 23.0, "mean_absolute_difference_in_changes_between_members_as_percent_of_their_mean_size": 81.4}, "HSE06-D3 against RPA+rSE": {"on_each_member's_sign": {"agree": 3, "disagree": 0}, "on_each_pair's_order": {"agree": 3, "disagree": 0}, "mean_difference": -0.23, "mean_absolute_difference_as_percent_of_the_mean_size": 21.4, "mean_absolute_difference_in_changes_between_members_as_percent_of_their_mean_size": 54.2}, "ωB97M-V against RPA+rSE": {"on_each_member's_sign": {"agree": 3, "disagree": 0}, "on_each_pair's_order": {"agree": 3, "disagree": 0}, "mean_difference": -0.0867, "mean_absolute_difference_as_percent_of_the_mean_size": 9.9, "mean_absolute_difference_in_changes_between_members_as_percent_of_their_mean_size": 37.3}}}]}